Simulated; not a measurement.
{"series": "N₂ molecules in amorphous In–Ga–Zn oxides with Ga:Zn = 1:3", "what_changes": "In's share of the cations, and the rate of cooling where the members' names differ in it", "about": "These values are gathered from the members' own records, and the series may have further members that aren't given here. A pair of members is compared in the methods that have both. The methods disagree on it if two put it in opposite orders, each by more than any stated margin, and it's otherwise too close to tell if one is within that margin. Signs are counted likewise. A percentage is null where the mean size is within the margin. Agreement between methods doesn't show that they're right.", "quantities": [{"quantity": "the mean over sites of the barrier of the lowest hop found at charge 0 (N₂ moves to another place), in eV", "methods_and_checks": ["Plane-wave PAW DFT in our DFT code, in periodic amorphous cells of about 72 metal atoms that a learned potential quenched and r²SCAN relaxed. r²SCAN found the structures, and the hybrids are single points there. DD-PBE0 has 1/ε∞ of exact exchange, and HISS is a double range-separated hybrid. Each site is an O that was chosen beside its cell's widest void. \"HSE06, relaxed\" is no single point, but has each structure converged again in HSE06. At each charge DFT relaxed starting structures about the site. Where a first round of those gave a form of the wanted sort, with an even number of electrons, a learned potential proposed more. The lowest form of that sort was taken, which needn't be the lowest in the cell. Where hops were searched, it then settled, step by step, into any lower minimum that it reaches with its charge kept, either over less than 0.2 eV or, if that minimum is no hop away, by a way no higher than its lowest hop. The film wasn't annealed about it. Only whole, neutral N₂ was searched. The first starts lay within about 3.5 Å of the chosen O, and were followed wherever they relaxed to. No dispersion correction was added, which would lower a molecule's energy in the film. Its turning and rattling are treated as harmonic vibrations, which is crude in a wide void. A hop moves the defect by over 1.5 Å, or changes which anions are bonded to each other. It keeps its charge all the way, and in r²SCAN has a barrier back of at least 0.15 eV. Ways on which the charge leaves for a band weren't aimed at, and don't count. A hop may only cross the void that it's in, and leaving that can take several times as much, so the lowest doesn't show how mobile it is. It starts beside its cell's widest void, so the barriers to leaving that are probably higher than those between narrower places. A hop's barrier is r²SCAN's highest saddle over the start, with no zero-point energy or correction for images. Where it has several, those within 0.1 eV of that one were tested too, and some lower ones, as where its prefactor is large. Its rate adds the waiting time over any of them that lengthens the wait by a quarter or more in some method. An untested one may still be the slowest. A rate is along that one way, and counts no time in any minimum but the start. A hop's end may fall further. A single hop may be undone, so these aren't the activation energies of diffusion. A hop is a site's lowest of its sort in r²SCAN, even where the defect would sooner ionise. A site has no value where none of that sort was converged, and may have none where its search suggests a lower one, so those that have one needn't be typical. Nor has it one in a method in which the hop is shallow, with a filled level at its start or a counted saddle over the conduction edge or within 0.3 eV of it. Of a site's hops that end with the same sort of bonds among anions, only the lowest counts, and none does where a lower way was left unjoined. Two sites that lead to one form and hop count once. The methods share their sites, so they can agree on a difference that is only the sites' scatter. At 14 sites of seven such defects in two compositions, r²SCAN's search was repeated with about twice the starts and paths. Two, of F and Cl in an O's place, found lower starts and hadn't ended. Of the others' 14 lowest barriers, eight stayed within 0.05 eV, and six fell, by 3 to 23%, so a lower hop is often missed. Converged again in cells four times as large, in r²SCAN at the lower cutoff, 13 barriers moved by 0.06 eV (root mean square; 4% of their mean), and one of them by about 20%. Another, which moves 26 atoms, didn't converge there. At the same structures, 94 r²SCAN barriers, none of them O₂'s, differed in VASP by 0.05 eV (root mean square; 4% of their mean), and the oxide ion's by 9%. Against the RPA at the same structures, 131 barriers of F, Cl, N₂ and the oxide ion differed by 8% in r²SCAN, 4% in HSE06, 5% in DD-PBE0 and 14% in HISS (root mean squares, over their mean of 1.3 eV). These defects' prefactors weren't tested, and nor was the harmonic approximation. We know of no measured barrier or rate that is surely this defect's, so these values are unchecked."], "members": [{"member": "In:Ga:Zn = 2:1:3, cooled at 10 K/ps", "note": "Over 7 of 7 sites, with a standard error of about 0.22.", "r²SCAN": 1.7, "HSE06": 1.73, "DD-PBE0": 1.73, "HISS": 1.75}, {"member": "In:Ga:Zn = 5:1:3, cooled at 10 K/ps", "note": "Over 6 of 6 sites, with a standard error of about 0.33.", "r²SCAN": 1.4, "HSE06": 1.4, "DD-PBE0": 1.4, "HISS": 1.42}], "agreement": {"margin": 0.47, "all methods": {"on_each_member's_sign": {"agree": 2, "disagree": 0}, "on_each_pair's_order": {"agree": 0, "disagree": 0, "too_close_to_tell": 1}}, "HSE06 against r²SCAN": {"on_each_member's_sign": {"agree": 2, "disagree": 0}, "on_each_pair's_order": {"agree": 0, "disagree": 0, "too_close_to_tell": 1}, "mean_difference": 0.015, "mean_absolute_difference_as_percent_of_the_mean_size": 1.0, "mean_absolute_difference_in_changes_between_members_as_percent_of_their_mean_size": null}, "DD-PBE0 against r²SCAN": {"on_each_member's_sign": {"agree": 2, "disagree": 0}, "on_each_pair's_order": {"agree": 0, "disagree": 0, "too_close_to_tell": 1}, "mean_difference": 0.015, "mean_absolute_difference_as_percent_of_the_mean_size": 1.0, "mean_absolute_difference_in_changes_between_members_as_percent_of_their_mean_size": null}, "HISS against r²SCAN": {"on_each_member's_sign": {"agree": 2, "disagree": 0}, "on_each_pair's_order": {"agree": 0, "disagree": 0, "too_close_to_tell": 1}, "mean_difference": 0.035, "mean_absolute_difference_as_percent_of_the_mean_size": 2.3, "mean_absolute_difference_in_changes_between_members_as_percent_of_their_mean_size": null}}}, {"quantity": "the mean over sites of log10 of the rate per second of the lowest hop found at charge 0 (N₂ moves to another place), at 400 °C", "methods_and_checks": ["Plane-wave PAW DFT in our DFT code, in periodic amorphous cells of about 72 metal atoms that a learned potential quenched and r²SCAN relaxed. r²SCAN found the structures, and the hybrids are single points there. DD-PBE0 has 1/ε∞ of exact exchange, and HISS is a double range-separated hybrid. Each site is an O that was chosen beside its cell's widest void. \"HSE06, relaxed\" is no single point, but has each structure converged again in HSE06. At each charge DFT relaxed starting structures about the site. Where a first round of those gave a form of the wanted sort, with an even number of electrons, a learned potential proposed more. The lowest form of that sort was taken, which needn't be the lowest in the cell. Where hops were searched, it then settled, step by step, into any lower minimum that it reaches with its charge kept, either over less than 0.2 eV or, if that minimum is no hop away, by a way no higher than its lowest hop. The film wasn't annealed about it. Only whole, neutral N₂ was searched. The first starts lay within about 3.5 Å of the chosen O, and were followed wherever they relaxed to. No dispersion correction was added, which would lower a molecule's energy in the film. Its turning and rattling are treated as harmonic vibrations, which is crude in a wide void. A hop moves the defect by over 1.5 Å, or changes which anions are bonded to each other. It keeps its charge all the way, and in r²SCAN has a barrier back of at least 0.15 eV. Ways on which the charge leaves for a band weren't aimed at, and don't count. A hop may only cross the void that it's in, and leaving that can take several times as much, so the lowest doesn't show how mobile it is. It starts beside its cell's widest void, so the barriers to leaving that are probably higher than those between narrower places. A hop's barrier is r²SCAN's highest saddle over the start, with no zero-point energy or correction for images. Where it has several, those within 0.1 eV of that one were tested too, and some lower ones, as where its prefactor is large. Its rate adds the waiting time over any of them that lengthens the wait by a quarter or more in some method. An untested one may still be the slowest. A rate is along that one way, and counts no time in any minimum but the start. A hop's end may fall further. A single hop may be undone, so these aren't the activation energies of diffusion. A hop is a site's lowest of its sort in r²SCAN, even where the defect would sooner ionise. A site has no value where none of that sort was converged, and may have none where its search suggests a lower one, so those that have one needn't be typical. Nor has it one in a method in which the hop is shallow, with a filled level at its start or a counted saddle over the conduction edge or within 0.3 eV of it. Of a site's hops that end with the same sort of bonds among anions, only the lowest counts, and none does where a lower way was left unjoined. Rates are from harmonic transition-state theory with quantum modes and no thermal expansion, times Skodje and Truhlar's tunnelling factor for a parabolic barrier. A prefactor is one saddle's rate divided by exp(−barrier/kT), so it includes the zero-point energy, which the barrier leaves out. Every method's rate has r²SCAN's prefactor, in which any other mode within 15 cm⁻¹ of zero counts as 15. Two sites that lead to one form and hop count once. The methods share their sites, so they can agree on a difference that is only the sites' scatter. At 14 sites of seven such defects in two compositions, r²SCAN's search was repeated with about twice the starts and paths. Two, of F and Cl in an O's place, found lower starts and hadn't ended. Of the others' 14 lowest barriers, eight stayed within 0.05 eV, and six fell, by 3 to 23%, so a lower hop is often missed. Converged again in cells four times as large, in r²SCAN at the lower cutoff, 13 barriers moved by 0.06 eV (root mean square; 4% of their mean), and one of them by about 20%. Another, which moves 26 atoms, didn't converge there. At the same structures, 94 r²SCAN barriers, none of them O₂'s, differed in VASP by 0.05 eV (root mean square; 4% of their mean), and the oxide ion's by 9%. Against the RPA at the same structures, 131 barriers of F, Cl, N₂ and the oxide ion differed by 8% in r²SCAN, 4% in HSE06, 5% in DD-PBE0 and 14% in HISS (root mean squares, over their mean of 1.3 eV). These defects' prefactors weren't tested, and nor was the harmonic approximation. We know of no measured barrier or rate that is surely this defect's, so these values are unchecked."], "members": [{"member": "In:Ga:Zn = 2:1:3, cooled at 10 K/ps", "note": "Over 7 of 7 sites, with a standard error of about 1.75.", "r²SCAN": -0.2, "HSE06": -0.4, "DD-PBE0": -0.4, "HISS": -0.6}, {"member": "In:Ga:Zn = 5:1:3, cooled at 10 K/ps", "note": "Over 6 of 6 sites, with a standard error of about 2.46.", "r²SCAN": 1.7, "HSE06": 1.7, "DD-PBE0": 1.7, "HISS": 1.5}], "agreement": {"margin": 3.48, "all methods": {"on_each_member's_sign": {"agree": 0, "disagree": 0, "too_close_to_tell": 2}, "on_each_pair's_order": {"agree": 0, "disagree": 0, "too_close_to_tell": 1}}, "HSE06 against r²SCAN": {"on_each_member's_sign": {"agree": 0, "disagree": 0, "too_close_to_tell": 2}, "on_each_pair's_order": {"agree": 0, "disagree": 0, "too_close_to_tell": 1}, "mean_difference": -0.1, "mean_absolute_difference_as_percent_of_the_mean_size": null, "mean_absolute_difference_in_changes_between_members_as_percent_of_their_mean_size": null}, "DD-PBE0 against r²SCAN": {"on_each_member's_sign": {"agree": 0, "disagree": 0, "too_close_to_tell": 2}, "on_each_pair's_order": {"agree": 0, "disagree": 0, "too_close_to_tell": 1}, "mean_difference": -0.1, "mean_absolute_difference_as_percent_of_the_mean_size": null, "mean_absolute_difference_in_changes_between_members_as_percent_of_their_mean_size": null}, "HISS against r²SCAN": {"on_each_member's_sign": {"agree": 0, "disagree": 0, "too_close_to_tell": 2}, "on_each_pair's_order": {"agree": 0, "disagree": 0, "too_close_to_tell": 1}, "mean_difference": -0.3, "mean_absolute_difference_as_percent_of_the_mean_size": null, "mean_absolute_difference_in_changes_between_members_as_percent_of_their_mean_size": null}}}, {"quantity": "the mean over sites of the formation energy at charge 0, in eV", "methods_and_checks": ["Plane-wave PAW DFT in our DFT code, in periodic amorphous cells of about 72 metal atoms that a learned potential quenched and r²SCAN relaxed. r²SCAN found the structures, and the hybrids are single points there. DD-PBE0 has 1/ε∞ of exact exchange, and HISS is a double range-separated hybrid. Each site is an O that was chosen beside its cell's widest void. \"HSE06, relaxed\" is no single point, but has each structure converged again in HSE06. At each charge DFT relaxed starting structures about the site. Where a first round of those gave a form of the wanted sort, with an even number of electrons, a learned potential proposed more. The lowest form of that sort was taken, which needn't be the lowest in the cell. Where hops were searched, it then settled, step by step, into any lower minimum that it reaches with its charge kept, either over less than 0.2 eV or, if that minimum is no hop away, by a way no higher than its lowest hop. The film wasn't annealed about it. Only whole, neutral N₂ was searched. The first starts lay within about 3.5 Å of the chosen O, and were followed wherever they relaxed to. No dispersion correction was added, which would lower a molecule's energy in the film. Its turning and rattling are treated as harmonic vibrations, which is crude in a wide void. A formation energy counts from the free molecule at rest. A site that has no such form, as one that traps nothing, has no value. Two sites that lead to one form count once. The methods share their sites, so they can agree on a difference that is only the sites' scatter. At 30 sites of ten such defects in three compositions, r²SCAN's search was repeated with up to twice the starts and other random shakes. Of their 55 forms, 51 kept their energy within 0.05 eV. The other four differed by 0.3 to 0.5 eV (20 to 35% of r²SCAN's mean gap), two each way, so a search can miss a lower form. In cells four times as large, relaxed again in r²SCAN at the lower cutoff and with no new search, 55 formation energies moved by 0.13 eV, and 39 levels by 0.12 (root mean squares; both about 9% of that gap). Those of charged added O, of two holes and of two trapped electrons moved by up to 0.5. At the same structures, 16 r²SCAN levels differed in VASP by 0.04 eV, and 47 formation energies by 0.08 (root mean squares; 3 and 6% of that gap). No energy or level of this defect in an amorphous film was compared with a measurement, so those and their trends with composition are unchecked."], "members": [{"member": "In:Ga:Zn = 2:1:3, cooled at 10 K/ps", "note": "Over 7 of 7 sites, with a standard error of about 0.22. Hops were searched at 7 sites, which lets a form settle lower.", "r²SCAN": 1.39, "HSE06": 1.81, "DD-PBE0": 1.79, "HISS": 1.69, "HSE06, relaxed": 1.81}, {"member": "In:Ga:Zn = 5:1:3, cooled at 10 K/ps", "note": "Over 5 of 6 sites, with a standard error of about 0.25. Hops were searched at 6 sites, which lets a form settle lower.", "r²SCAN": 1.15, "HSE06": 1.56, "DD-PBE0": 1.54, "HISS": 1.43, "HSE06, relaxed": 1.56}], "agreement": {"margin": 0.35, "all methods": {"on_each_member's_sign": {"agree": 2, "disagree": 0}, "on_each_pair's_order": {"agree": 0, "disagree": 0, "too_close_to_tell": 1}}, "HSE06 against r²SCAN": {"on_each_member's_sign": {"agree": 2, "disagree": 0}, "on_each_pair's_order": {"agree": 0, "disagree": 0, "too_close_to_tell": 1}, "mean_difference": 0.415, "mean_absolute_difference_as_percent_of_the_mean_size": 32.7, "mean_absolute_difference_in_changes_between_members_as_percent_of_their_mean_size": null}, "DD-PBE0 against r²SCAN": {"on_each_member's_sign": {"agree": 2, "disagree": 0}, "on_each_pair's_order": {"agree": 0, "disagree": 0, "too_close_to_tell": 1}, "mean_difference": 0.395, "mean_absolute_difference_as_percent_of_the_mean_size": 31.1, "mean_absolute_difference_in_changes_between_members_as_percent_of_their_mean_size": null}, "HISS against r²SCAN": {"on_each_member's_sign": {"agree": 2, "disagree": 0}, "on_each_pair's_order": {"agree": 0, "disagree": 0, "too_close_to_tell": 1}, "mean_difference": 0.29, "mean_absolute_difference_as_percent_of_the_mean_size": 22.8, "mean_absolute_difference_in_changes_between_members_as_percent_of_their_mean_size": null}, "HSE06, relaxed against r²SCAN": {"on_each_member's_sign": {"agree": 2, "disagree": 0}, "on_each_pair's_order": {"agree": 0, "disagree": 0, "too_close_to_tell": 1}, "mean_difference": 0.415, "mean_absolute_difference_as_percent_of_the_mean_size": 32.7, "mean_absolute_difference_in_changes_between_members_as_percent_of_their_mean_size": null}}}]}